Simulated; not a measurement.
{"series": "On the (100) face of a rock-salt oxide, WCl₆ converts the oxide: a metal atom leaves with Cl ligands, and the rest of the reagent stays", "what_changes": "the compound", "about": "These values are gathered from the members' own records, and the series may have further members that aren't given here. A pair of members is compared in the methods that have both. The methods disagree on it if two put it in opposite orders, each by more than any stated margin, and it's otherwise too close to tell if one is within that margin. Signs are counted likewise. A percentage is null where the mean size is within the margin. Agreement between methods doesn't show that they're right.", "quantities": [{"quantity": "the energy of the conversion, in eV", "methods_and_checks": ["A model of a step in thermal atomic layer etching. Materials and reagents are varied systematically, so this pair needn't be a known or workable etch. Each value is the energy of its equation's right side less the left, so a large positive one is a very unfavourable step. What isn't in square brackets is a gas. Each gas is the one written molecule, though some would condense or form dimers, as those of Al and Ga do strongly. A conversion counts from the free reagent and the bare surface, so it includes the binding of all that stays. The merely adsorbed reagent may lie far lower, so a negative value doesn't show that the oxide is etched. Plane-wave PAW DFT, with no zero-point terms. Learned potentials proposed the structures, r²SCAN+rVV10 converged them, and any other method is a single point on those. RPBE has no dispersion term, so can put a state that dispersion binds, as it does a large adsorbed molecule, far too high. This sort of step hasn't been checked against measurements on surfaces. With two or more ligands on the atom, one search alone can miss a far lower form. "], "members": [{"member": "CaO", "note": "[surface] + WCl₆ → [converted surface, 4 Cl] + CaCl₂.", "r²SCAN+rVV10": -5.62, "HSE06-D3(BJ)": -6.08, "rev-vdW-DF2": -4.92, "RPBE": -4.9, "ωB97M-V": -6.21}, {"member": "CoO", "note": "[surface] + WCl₆ → [converted surface, 4 Cl] + CoCl₂. HSE06-D3(BJ) and rev-vdW-DF2 are less sure here.", "r²SCAN+rVV10": -3.63, "HSE06-D3(BJ)": -3.45, "rev-vdW-DF2": -3.89, "RPBE": -3.09}, {"member": "MgO", "note": "[surface] + WCl₆ → [converted surface, 4 Cl] + MgCl₂.", "r²SCAN+rVV10": -2.09, "HSE06-D3(BJ)": -2.49, "rev-vdW-DF2": -1.71, "RPBE": -1.19, "ωB97M-V": -2.57}, {"member": "NiO", "note": "[surface] + WCl₆ → [converted surface, 4 Cl] + NiCl₂. In r²SCAN+rVV10 another spin of the surface lies within 0.3 eV, which the other methods didn't calculate and may prefer. HSE06-D3(BJ) is less sure here.", "r²SCAN+rVV10": -2.39, "HSE06-D3(BJ)": -2.64, "rev-vdW-DF2": -2.74, "RPBE": -1.98, "ωB97M-V": -2.61}], "agreement": {"margin": 0.03, "all methods but RPBE": {"on_each_member's_sign": {"agree": 4, "disagree": 0}, "on_each_pair's_order": {"agree": 6, "disagree": 0}}, "all methods": {"on_each_member's_sign": {"agree": 4, "disagree": 0}, "on_each_pair's_order": {"agree": 6, "disagree": 0}}, "HSE06-D3(BJ) against r²SCAN+rVV10": {"on_each_member's_sign": {"agree": 4, "disagree": 0}, "on_each_pair's_order": {"agree": 6, "disagree": 0}, "mean_difference": -0.233, "mean_absolute_difference_as_percent_of_the_mean_size": 9.4, "mean_absolute_difference_in_changes_between_members_as_percent_of_their_mean_size": 17.5}, "rev-vdW-DF2 against r²SCAN+rVV10": {"on_each_member's_sign": {"agree": 4, "disagree": 0}, "on_each_pair's_order": {"agree": 6, "disagree": 0}, "mean_difference": 0.117, "mean_absolute_difference_as_percent_of_the_mean_size": 12.3, "mean_absolute_difference_in_changes_between_members_as_percent_of_their_mean_size": 32.0}, "ωB97M-V against r²SCAN+rVV10": {"on_each_member's_sign": {"agree": 3, "disagree": 0}, "on_each_pair's_order": {"agree": 3, "disagree": 0}, "mean_difference": -0.43, "mean_absolute_difference_as_percent_of_the_mean_size": 12.8, "mean_absolute_difference_in_changes_between_members_as_percent_of_their_mean_size": 10.5}, "RPBE against r²SCAN+rVV10": {"on_each_member's_sign": {"agree": 4, "disagree": 0}, "on_each_pair's_order": {"agree": 6, "disagree": 0}, "mean_difference": 0.642, "mean_absolute_difference_as_percent_of_the_mean_size": 18.7, "mean_absolute_difference_in_changes_between_members_as_percent_of_their_mean_size": 13.9}}}]}